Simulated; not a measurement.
{"formula": "BaZn5", "space_group": "Pnma", "property": "plasma frequency and Fermi velocity", "method": {"name": "r²SCAN", "program": "The DFT code and BoltzTraP2 26.3.1", "known_error": "In our tests on 28 metals, its plasma frequencies missed the measured ones by 13% in the median and were mostly too high, most of all in the magnets Fe and FeSn, at 1.7 and 2.6 times the measured."}, "notes": ["BoltzTraP2 interpolated the bands from 1380 irreducible k-points. The sums over the Fermi surface are at 300 K, without spin–orbit coupling. The plasma frequency is Drude's, unscreened. All electrons are taken to have one mean free path λ, which isn't calculated. Correlations that make electrons heavier are left out."], "values": {"plasma_frequency_eV": 3.34, "rms_fermi_velocity_1e5_m_per_s": 4.52, "resistivity_times_mean_free_path_1e-16_ohm_m2": 21.6, "lowest_plasma_frequency_eV": 3.08, "highest_plasma_frequency_eV": 3.79, "resistivity_times_mean_free_path_along_best_axis_1e-16_ohm_m2": 16.8, "resistivity_times_mean_free_path_along_worst_axis_1e-16_ohm_m2": 25.8}, "structure": {"cell": {"a": 13.139, "b": 5.279, "c": 6.786}, "sites": [["Ba", "4c", 0.083, 0.25, 0.1137], ["Zn", "4c", 0.2856, 0.25, 0.4222], ["Zn", "4c", 0.2934, 0.25, 0.8068], ["Zn", "4c", 0.4836, 0.25, 0.9146], ["Zn", "8d", 0.1488, 0.5009, 0.6264]], "relaxed_in": "r²SCAN", "starting_structure": "a guess, made by putting other elements into another crystal's structure, and relaxing or resizing it with learned potentials"}, "ground_state": {"method": "r²SCAN", "program": "dft", "energy_above_hull_meV_per_atom": 0, "magnetic_order": "none"}, "notes_on_the_results": {"notes": ["The plasma frequency is 3.79 eV along b, 3.09 along a and 3.08 along c, with a root mean square of 3.34. On their own k-mesh, these sums have 0.41 states per eV and atom at the Fermi level.", "The resistivity times λ is 16.8 × 10⁻¹⁶ Ω m² along b, 24.7 along a and 25.8 along c, with a harmonic mean of 21.6."]}, "run_times": {"this_property": ["r²SCAN single point with band energies, 9 runs (24 atoms, 96 k-points): from 19 s (bands at 92 k-points) to 4.2 min (bands at 1,380 k-points) on 16 vCPUs, summing to 16 min.", "BoltzTraP2, band interpolation and Boltzmann transport, 5 runs (24 atoms): from 2 s (10 bands, 40 irreducible k-points) to 12 s (10 bands, 1,380 irreducible k-points) on 4 vCPUs (AMD EPYC), summing to 23 s.", "Together these used 4.2 vCPU-hours."]}}